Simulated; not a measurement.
{"series": "The size of Al on a site of Zn in crystals with a gap, at the charge +1", "what_changes": "the host", "about": "These values are gathered from the members' own records, and the series may have further members that aren't given here. A pair of members is compared in the methods that have both. The methods disagree on it if two put it in opposite orders, each by more than any stated margin, and it's otherwise too close to tell if one is within that margin. Signs are counted likewise. A percentage is null where the mean size is within the margin. Agreement between methods doesn't show that they're right.", "quantities": [{"quantity": "the relaxation volume with the Fermi level tied to the conduction band's edge, in Å³", "methods_and_checks": ["Plane-wave PAW DFT, from supercells' stresses, with each method on its own lattice. Against measurements, and as a share of their mean size, HSE06 missed the volumes of 12 dopants in Si, Ge, GaAs and diamond by 20% on average, the pressure shifts of 16 levels in Si, Ge, GaAs and InP by 19%, and the traceless dipoles of 6 defects in Si and diamond by 26%, with every clear sign right. Most of those levels' shifts are largely the band's own. No other host was checked, and so no oxide or nitride."], "members": [{"member": "crystalline InGaZnO4 with Ga and Zn ordered", "HSE06": 0.8, "DD-r²SCAN": 0.9, "r²SCAN": 0.7}, {"member": "wurtzite ZnO", "HSE06": 0.3, "DD-r²SCAN": 0.4, "r²SCAN": 0.1}, {"member": "zinc-blende ZnS", "HSE06": 12.2, "DD-r²SCAN": 12.4, "r²SCAN": 12.5}, {"member": "zinc-blende ZnSe", "HSE06": 14.6, "DD-r²SCAN": 14.7, "r²SCAN": 14.6}, {"member": "zinc-blende ZnTe", "HSE06": 23.5, "DD-r²SCAN": 23.6, "r²SCAN": 23.4}], "agreement": {"margin": 0.7, "all methods": {"on_each_member's_sign": {"agree": 3, "disagree": 0, "too_close_to_tell": 2}, "on_each_pair's_order": {"agree": 9, "disagree": 0, "too_close_to_tell": 1}}, "DD-r²SCAN against HSE06": {"on_each_member's_sign": {"agree": 4, "disagree": 0, "too_close_to_tell": 1}, "on_each_pair's_order": {"agree": 9, "disagree": 0, "too_close_to_tell": 1}, "mean_difference": 0.12, "mean_absolute_difference_as_percent_of_the_mean_size": 1.2, "mean_absolute_difference_in_changes_between_members_as_percent_of_their_mean_size": 0.3}, "r²SCAN against HSE06": {"on_each_member's_sign": {"agree": 3, "disagree": 0, "too_close_to_tell": 2}, "on_each_pair's_order": {"agree": 9, "disagree": 0, "too_close_to_tell": 1}, "mean_difference": -0.02, "mean_absolute_difference_as_percent_of_the_mean_size": 1.4, "mean_absolute_difference_in_changes_between_members_as_percent_of_their_mean_size": 1.8}}}]}